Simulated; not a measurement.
{"material": "P6₃/mmc Nb₂AlC(0001) on P-3m1 CaCd₂Sb₂(0001)", "family": "metals on semiconductors and insulators", "design": {"substrate": "CaCd2Sb2", "film": "Nb2AlC", "fit": 1}, "method": "One abrupt interface between two stoichiometric slabs in vacuum, at 0 K, with the film strained to the substrate. Indices are on the axes of each space group's standard setting. Each crystal was relaxed beforehand in r²SCAN+rVV10 in VASP. The learned potential PET-MAD ranked its faces and endings, and with D3 chose the arrangement, and but for magnetic metals and some other magnets set the film's thinning and inner displacements and each slab's far face, which DFT holds as they are. r²SCAN+rVV10 in our DFT code (PAW, 480 eV, dipole correction) relaxed up to 6 Å on each side of the interface, and the same atoms of each slab alone, for up to three pairs of endings. The values are those of the pair with the highest work of separation less the cost of its two cuts, which is the potential's less what the bare slabs gain in DFT. Band edges are those of the unstrained bulk crystals in HSE06, plus any spin–orbit shift from r²SCAN in VASP, lined up by the atoms' potentials in each slab's middle, and followed to the interface along any field there.", "check_against_measurements": {"summary": "The barriers were compared with published measurements on 249 pairs, whatever face was measured and with a pair's two barriers related by its measured gap, and were 0.45 eV off for electrons and 0.53 for holes (root mean square), with the largest misses on wide gaps. Their differences between two substrates under one metal beat predicting none, though for electrons only narrowly without the gaps of over 5 eV, but those between two metals on one substrate didn't: they were 0.44 eV off against 0.38, though 70% of those measured at 0.2 eV or more had the right sign. The works were compared with those of 62 pairs, mostly from liquid drops on ceramics or glass and then raised by 28% (the median by which the solid metals' calculated surface energies exceed their liquids' measured surface tensions), and were 0.76 J/m² too high on average, most of all on nitrides, SiC and diamond, and their differences were worse than predicting none (1.04 against 0.54 J/m²). The dipole is unchecked. Where two metals' barriers were calculated to differ by 0.65 eV or more, the measured difference was typically a third of that, so a ranking of metals is the calculation's, and may not hold in real contacts. The 25 electron barriers that were calculated at 0.6 eV or less, with 1.5 eV or more for holes, were 0.5 eV too low on average. About a fifth of the library was added after this comparison: most of its magnets, ordered alloys and semimetals, every crystal of over 24 atoms, and those with Pr, Nd or a noble gas. Eleven electron barriers with those metals, seven of them Cr's, were then 0.77 eV off, or 0.43 without Cr on BN, which was 2.2 eV too low. Three more were stopped unfinished.", "properties": {"electron barrier": {"bar": "missed, with an error in a change of substrate of 0.63 eV, against a bar of 0.40 and 1.31 for predicting no change", "least_change_taken_as_resolved": "0.65 eV"}, "hole barrier": {"bar": "missed, with an error in a change of substrate of 0.80 eV, against a bar of 0.40 and 1.71 for predicting no change", "least_change_taken_as_resolved": "0.8 eV"}}, "failed": {"a barrier's change between two metals on one substrate": "an error of 0.44 eV, against a bar of 0.40 and 0.38 for predicting no change", "work of separation": "an error in a change of 1.04 J/m², against a bar of 0.45 and 0.54 for predicting no change"}}, "known_limit": "Against measurements of liquid metals on crystals with a gap, this method's works of separation did worse than predicting no change. They are those of ideal, clean faces, and can be many times the measured ones, above all on diamond, SiC and nitrides.", "warnings": ["Nothing tests how far the two crystals would react in time, or whether this interface could be grown. Other faces, endings or oxygen contents can give very different values."], "substrate": {"formula": "CaCd2Sb2", "space_group": "P-3m1", "lattice_lengths_A": [4.666, 4.666, 7.579], "face": "(0001)", "cells_in_the_ending": 1, "outer_planes_before_relaxing": "Cd, Sb at 1.0 Å, Ca at 2.8 Å", "on_the_relaxed_bare_face": "each element's outermost atom lies at a depth of 0.0 Å for Cd, 0.6 Å for Sb and 2.5 Å for Ca", "hse06_gap_eV": 0.58, "r2scan_rvv10_gap_without_spin_orbit_coupling_eV": 0.54, "spin_orbit_coupling_included": true, "bare_ionisation_energy_eV": 4.0, "bare_electron_affinity_eV": 3.42}, "film": {"formula": "Nb2AlC", "space_group": "P6_3/mmc", "lattice_lengths_A": [3.097, 3.097, 13.922], "face": "(0001)", "cells_in_the_ending": 1, "outer_planes_before_relaxing": "Nb, C at 1.3 Å, Nb at 2.5 Å", "on_the_relaxed_bare_face": "each element's outermost atom lies at a depth of 0.0 Å for Nb, 1.2 Å for C and 4.7 Å for Al", "note": "The lattice lengths are the unstrained crystal's, and the bare levels the strained film's.", "bare_work_function_eV": 4.82}, "fit": "9 cells of Nb₂AlC(0001) on 4 of CaCd₂Sb₂(0001), with [2-1-10] along [11-20], in 75.4 Å² and 132 atoms; the film is strained by +0.4% and +0.4% in the plane and −0.3% along its normal", "values": {"electron_barrier_eV": 0.51, "hole_barrier_eV": 0.07, "work_of_separation_J_per_m2": 2.5, "shortest_distance_across_A": 2.86, "interface_dipole_eV": 0.89}, "standard_errors": {}, "definitions": {"electron_barrier_eV": "The substrate's conduction edge less the Fermi level.", "hole_barrier_eV": "The Fermi level less the substrate's valence edge.", "work_of_separation_J_per_m2": "The energy to part the interface into two relaxed slabs, with the film still strained.", "shortest_distance_across_A": "The shortest distance between an atom of the substrate and one of the film.", "interface_dipole_eV": "How far joining raises the film's levels against the substrate's, from where a common vacuum level puts them."}, "search": ["the learned potential PET-MAD, with D3's dispersion, relaxed 32 placings of 2 pairs of endings, and has a work of separation of 2.63 J/m² for this one", "CaCd₂Sb₂ ends, before relaxing and in one cell of its face, in Cd, Sb at 1.0 Å, Ca at 2.8 Å", "Nb₂AlC ends, before relaxing and in one cell of its face, in Nb, C at 1.3 Å, Nb at 2.5 Å"], "other_endings": ["in the same DFT with Nb₂AlC ending in Al, Nb at 2.2 Å, which ranks 1.22 J/m² behind: electron barrier 0.53 eV, hole barrier 0.05 eV, dipole +0.24 eV and work of separation 1.31 J/m², with a bare work function of 4.20 eV for Nb₂AlC and Al–Cd nearest across (its joined cell's furthest atom, of Sb, moved 0.92 Å)"], "bonding": "shortest distance across 2.86 Å (Nb–Cd, the film's atom first); contacts within 1.17 times their covalent radii and 0.7 Å of both atoms' shortest: Nb–Cd 15.9 per nm² at 2.86–3.14 Å, Nb–Sb 11.9 per nm² at 2.91–3.13 Å", "structure": {"cell_A": [[9.332, 0.0, 0.0], [-4.666, 8.081, 0.0], [0.0, 0.0, 48.0]], "symbols": "Cd Sb Ca Sb Cd Cd Sb Ca Sb Cd Cd Sb Ca Sb Cd Cd Sb Ca Sb Cd Cd Sb Ca Sb Cd Cd Sb Ca Sb Cd Cd Sb Ca Sb Cd Cd Sb Ca Sb Cd Cd Sb Ca Sb Cd Cd Sb Ca Sb Cd Cd Sb Ca Sb Cd Cd Sb Ca Sb Cd Al Nb C Nb Al Nb C Nb Al Nb C Nb Al Nb C Nb Al Nb C Nb Al Nb C Nb Al Nb C Nb Al Nb C Nb Al Nb C Nb Al Nb C Nb Al Nb C Nb Al Nb C Nb Al Nb C Nb Al Nb C Nb Al Nb C Nb Al Nb C Nb Al Nb C Nb Al Nb C Nb", "substrate_atoms": 60, "positions_from_the_learned_potential_A": [[2.33, 1.35, 6.92], [-0.0, 2.7, 7.47], [0.0, 0.0, 9.43], [2.33, 1.35, 11.2], [-0.0, 2.69, 12.22], [2.33, 1.35, 14.18], [-0.0, 2.69, 15.19], [0.0, 0.0, 16.99], [2.33, 1.35, 18.78], [-0.0, 2.69, 19.8], [2.33, 1.35, 21.76], [-0.0, 2.7, 22.82], [4.66, 8.03, 24.53], [1.74, 1.18, 27.02], [-0.02, 3.58, 27.23], [-0.0, 5.39, 6.92], [-2.34, 6.74, 7.47], [-2.33, 4.04, 9.43], [-0.0, 5.39, 11.2], [-2.33, 6.73, 12.22], [-0.0, 5.39, 14.18], [-2.33, 6.73, 15.19], [-2.33, 4.04, 16.99], [-0.0, 5.39, 18.78], [-2.33, 6.73, 19.8], [-0.0, 5.39, 21.76], [-2.36, 6.71, 22.78], [6.82, 3.67, 24.87], [0.0, 5.48, 25.33], [-1.89, 6.41, 27.15], [7.0, 1.35, 6.92], [4.66, 2.7, 7.47], [4.67, 0.0, 9.43], [7.0, 1.35, 11.2], [4.67, 2.69, 12.22], [7.0, 1.35, 14.18], [4.67, 2.69, 15.19], [4.67, -0.0, 16.99], [7.0, 1.35, 18.78], [4.67, 2.69, 19.8], [7.0, 1.35, 21.76], [4.66, 2.76, 22.76], [4.66, 0.12, 24.21], [7.59, 1.17, 27.02], [4.66, 1.49, 27.11], [4.66, 5.39, 6.92], [2.33, 6.74, 7.47], [2.33, 4.04, 9.43], [4.67, 5.39, 11.2], [2.33, 6.73, 12.22], [4.67, 5.39, 14.18], [2.33, 6.73, 15.19], [2.33, 4.04, 16.99], [4.67, 5.39, 18.78], [2.33, 6.73, 19.8], [4.67, 5.39, 21.76], [2.36, 6.71, 22.77], [2.5, 3.65, 24.88], [4.66, 4.76, 27.15], [1.9, 6.4, 27.15], [6.23, 3.78, 41.08], [4.67, 2.88, 38.87], [4.67, 4.68, 37.64], [6.22, 3.78, 36.39], [4.67, 2.89, 34.17], [6.24, 3.78, 31.95], [4.67, 4.7, 30.8], [4.67, 2.96, 29.56], [0.01, 3.78, 41.08], [-1.55, 2.88, 38.87], [-1.55, 4.68, 37.64], [0.0, 3.78, 36.39], [-1.55, 2.89, 34.17], [0.0, 3.77, 31.93], [-1.54, 4.69, 30.7], [-1.58, 2.86, 29.49], [3.12, 3.78, 41.08], [1.56, 2.88, 38.87], [1.56, 4.68, 37.64], [3.11, 3.78, 36.39], [1.56, 2.89, 34.17], [3.1, 3.78, 31.95], [1.55, 4.69, 30.7], [1.58, 2.86, 29.48], [7.78, 1.09, 41.08], [6.22, 0.19, 38.87], [6.22, 1.99, 37.64], [7.78, 1.09, 36.39], [6.22, 0.19, 34.17], [7.79, 1.09, 31.92], [6.2, 1.98, 30.71], [6.22, 0.22, 29.44], [1.56, 1.09, 41.08], [0.0, 0.19, 38.87], [0.0, 1.99, 37.64], [1.56, 1.09, 36.39], [0.0, 0.19, 34.17], [1.55, 1.09, 31.92], [0.0, 1.97, 30.64], [0.0, 0.2, 29.39], [4.67, 1.09, 41.08], [3.11, 0.19, 38.87], [3.11, 1.99, 37.64], [4.67, 1.09, 36.39], [3.11, 0.19, 34.17], [4.67, 1.08, 31.94], [3.13, 1.98, 30.71], [3.12, 0.21, 29.44], [4.67, 6.48, 41.08], [3.11, 5.58, 38.87], [3.11, 7.38, 37.64], [4.67, 6.48, 36.39], [3.11, 5.58, 34.17], [4.67, 6.51, 31.93], [3.11, 7.39, 30.66], [3.15, 5.55, 29.53], [-1.55, 6.48, 41.08], [-3.11, 5.58, 38.87], [-3.11, 7.38, 37.64], [-1.55, 6.48, 36.39], [-3.11, 5.58, 34.17], [-1.55, 6.49, 31.93], [-3.11, 7.39, 30.66], [-3.14, 5.55, 29.53], [1.56, 6.48, 41.08], [0.0, 5.58, 38.87], [0.0, 7.38, 37.64], [1.56, 6.48, 36.39], [0.0, 5.58, 34.17], [1.55, 6.49, 31.93], [0.0, 7.37, 30.68], [0.0, 5.57, 29.46]], "relaxed_positions_A": [[2.33, 1.35, 6.92], [-0.0, 2.7, 7.47], [0.0, 0.0, 9.43], [2.33, 1.35, 11.2], [0.0, 2.69, 12.22], [2.33, 1.35, 14.18], [0.0, 2.69, 15.19], [0.0, 0.0, 16.99], [2.33, 1.35, 18.78], [0.0, 2.69, 19.8], [2.33, 1.35, 21.76], [0.0, 2.69, 22.81], [4.66, 8.05, 24.55], [1.74, 1.14, 27.09], [-0.0, 3.61, 27.3], [-0.0, 5.39, 6.92], [-2.34, 6.74, 7.47], [-2.33, 4.04, 9.43], [0.0, 5.39, 11.2], [-2.33, 6.73, 12.22], [0.0, 5.39, 14.18], [-2.33, 6.73, 15.19], [-2.33, 4.04, 16.99], [0.0, 5.39, 18.78], [-2.33, 6.73, 19.8], [0.0, 5.39, 21.76], [-2.36, 6.71, 22.77], [6.77, 3.65, 24.96], [-0.01, 5.41, 25.28], [-1.78, 6.4, 27.2], [7.0, 1.35, 6.92], [4.66, 2.7, 7.47], [4.67, 0.0, 9.43], [7.0, 1.35, 11.2], [4.67, 2.69, 12.22], [7.0, 1.35, 14.18], [4.67, 2.69, 15.19], [4.67, 0.0, 16.99], [7.0, 1.35, 18.78], [4.67, 2.69, 19.8], [7.0, 1.35, 21.76], [4.67, 2.75, 22.75], [4.67, 0.1, 24.26], [7.57, 1.14, 27.09], [4.65, 1.54, 27.13], [4.66, 5.39, 6.92], [2.33, 6.74, 7.47], [2.33, 4.04, 9.43], [4.67, 5.39, 11.2], [2.33, 6.73, 12.22], [4.67, 5.39, 14.18], [2.33, 6.73, 15.19], [2.33, 4.04, 16.99], [4.67, 5.39, 18.78], [2.33, 6.73, 19.8], [4.67, 5.39, 21.76], [2.37, 6.71, 22.77], [2.54, 3.65, 24.94], [4.66, 4.83, 27.19], [1.77, 6.4, 27.21], [6.23, 3.78, 41.15], [4.67, 2.88, 38.94], [4.67, 4.68, 37.71], [6.23, 3.78, 36.47], [4.67, 2.89, 34.24], [6.24, 3.79, 32.02], [4.67, 4.7, 30.85], [4.66, 2.96, 29.63], [0.01, 3.78, 41.15], [-1.55, 2.88, 38.94], [-1.55, 4.68, 37.71], [0.01, 3.78, 36.47], [-1.55, 2.89, 34.24], [0.0, 3.79, 31.98], [-1.55, 4.68, 30.74], [-1.58, 2.86, 29.56], [3.12, 3.78, 41.15], [1.56, 2.88, 38.94], [1.56, 4.68, 37.71], [3.12, 3.78, 36.47], [1.56, 2.89, 34.24], [3.09, 3.79, 32.03], [1.56, 4.68, 30.75], [1.6, 2.87, 29.55], [7.79, 1.09, 41.15], [6.23, 0.19, 38.94], [6.23, 1.99, 37.71], [7.78, 1.09, 36.47], [6.23, 0.19, 34.24], [7.77, 1.08, 31.99], [6.21, 1.99, 30.77], [6.22, 0.22, 29.51], [1.57, 1.09, 41.15], [0.0, 0.19, 38.94], [0.01, 1.99, 37.71], [1.56, 1.09, 36.47], [0.01, 0.19, 34.24], [1.55, 1.09, 31.99], [0.0, 1.97, 30.7], [0.01, 0.18, 29.49], [4.68, 1.09, 41.15], [3.12, 0.19, 38.94], [3.12, 1.99, 37.71], [4.67, 1.09, 36.47], [3.12, 0.19, 34.24], [4.66, 1.07, 31.99], [3.13, 1.98, 30.77], [3.12, 0.21, 29.51], [4.68, 6.47, 41.15], [3.12, 5.58, 38.94], [3.12, 7.38, 37.71], [4.67, 6.48, 36.47], [3.12, 5.58, 34.24], [4.67, 6.51, 32.0], [3.12, 7.38, 30.72], [3.15, 5.54, 29.58], [-1.54, 6.47, 41.15], [-3.11, 5.58, 38.94], [-3.11, 7.38, 37.71], [-1.55, 6.48, 36.47], [-3.1, 5.58, 34.24], [-1.55, 6.49, 31.98], [-3.11, 7.38, 30.73], [-3.14, 5.54, 29.57], [1.57, 6.47, 41.15], [0.0, 5.58, 38.94], [0.01, 7.38, 37.71], [1.56, 6.48, 36.47], [0.01, 5.58, 34.24], [1.54, 6.49, 31.98], [0.0, 7.38, 30.72], [0.01, 5.57, 29.52]], "largest_force_eV_per_A": 0.038}, "run_times": ["structure search with the learned potential PET-MAD and D3 (132 atoms): 118 s on 16 vCPUs (AMD EPYC).", "r²SCAN+rVV10 potentials and edges of a bulk crystal in our DFT code (5 atoms): 4 s on 16 vCPUs (AMD EPYC).", "HSE06 band edges of a bulk crystal in our DFT code (5 atoms): 7 s on 16 vCPUs (AMD EPYC).", "r²SCAN+rVV10 relaxation of a slab in our DFT code, 5 runs (60 to 132 atoms): 41 to 957 s each on 16 vCPUs (Intel Xeon).", "r²SCAN+rVV10 single point of a slab in our DFT code, 5 runs (60 to 132 atoms): 24 to 905 s each on 16 vCPUs (AMD EPYC, Intel Xeon)."]}